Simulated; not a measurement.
{"property": "nucleation of a metal on a surface: a small cluster, flat against heaped", "metal": "Au", "atoms": 5, "substrate": "bare MgO(100)", "series": ["Au clusters on bare MgO(100), by the number of atoms", "Clusters of 5 atoms on bare MgO(100), by the metal", "Clusters of 5 Au atoms, by the substrate"], "slab": "The slab was cut from the bulk crystal, with 3 planes, of which the lowest is held. Its back is bare and relaxed. Its cell has 96 atoms.", "method": "Plane-wave PAW DFT, with a dipole correction, a 2×2 k-mesh shifted off Γ and 0.03 eV of Gaussian smearing, from which the energies are extrapolated to none. r²SCAN+rVV10 (cutoff 570 eV) chose the structures. PBEsol (510 eV) and rev-vdW-DF2 (510 eV) relaxed those again wherever they give a value, with no wider search. All are on r²SCAN+rVV10's lattice. In the DFT code each final energy had a search for lower electronic states with collinear spins, which doesn't try every magnetic order. There is no spin–orbit, zero-point or thermal term, and no vibrations were calculated. The free atom is in each method's lowest state, which needn't be the real atom's.", "search": "The learned potentials PET-MAD-S v1.6.0 and PET-OMat-S v1.0.0 (with D3) and a third one relaxed 510 random, grown and altered starts, and any that split or came within 4.3 Å of its periodic image was dropped. r²SCAN+rVV10 at 450 eV on a 1×1 k-mesh shifted off Γ began to relax 19 of their low structures, and went on with 7, of which 2 had the full settings. A potential also chose some of the relaxations' steps, but every structure here ends on DFT's own forces (at most 0.06 eV/Å, or 0.08 in the other relaxed methods).", "definitions": "A cluster is heaped if an atom sits on top of others, or stands over 1.2 Å above one and clearly further from the slab, so an upright one counts. Any other is called flat, and can be tilted, puckered or even three-dimensional. Either may be a saddle. One under which a bond of the slab has parted counts apart, as reacted. Reactions, alloying and defects weren't searched for. But for their difference, the energies are of the lower of flat and heaped, and a positive binding is a gain.", "known_errors": "This method missed our own marks against measurements. In r²SCAN+rVV10, dimers' binding on metals had a median error of 47% (0.09 eV; always guessing the measured median gives 34%), too strong in 6 of 14, with the right sign in 10 of 11 changes over 0.1 eV. Lone atoms' binding, nearly all on metals, had a median error of 26% (0.53 eV; always guessing the measured median gives 15%), too strong in 21 of 26, with the right sign in 48 of 62 changes over 0.1 eV. Whether the flat cluster of six is the lower gave the observed wetting in 50 of 59 pairs, and wrongly said 'wets' in 9 and 'does not wet' in 0, while guessing that metals alone are wetted gets 50. No nitride, silica or passivated face was among these. A search of twice the effort from another seed, on 25 random pairs of this sort, ended over 0.1 eV lower for 8 of 129 structures and as much higher for 1 (by at most 1.2 eV, or 11% of that one's binding against free atoms). It found 6 forms that the first hadn't, and missed 3. With a denser mesh (and a metal one layer thicker) or a wider sheet, the binding per atom of 12 clusters of four against free atoms moved by at most 0.09 eV (2%). Heaped less flat moved by at most 0.11 eV (10% of its mean size), but for one case whose new search missed the lowest heap, by 2.0 eV.", "doubts": ["Some of these results are doubtful; see the notes after them."], "note": "Its flat form's atoms differ in height by 1.0 Å, so that form isn't a level layer.", "energies_eV": {"heaped less flat, for the whole cluster (positive if flat is lower)": {"r²SCAN+rVV10": -0.21, "PBEsol": -0.36, "rev-vdW-DF2": -0.23}, "binding per atom, against lone adatoms": {"r²SCAN+rVV10": 1.06, "PBEsol": 1.22, "rev-vdW-DF2": 1.06}, "binding of the last atom, against a lone adatom": {"r²SCAN+rVV10": 0.94, "PBEsol": 1.16, "rev-vdW-DF2": 0.86}, "energy per atom over the bulk metal": {"r²SCAN+rVV10": 1.41, "PBEsol": 1.34, "rev-vdW-DF2": 1.23}, "binding per atom, against free atoms": {"r²SCAN+rVV10": 2.41, "PBEsol": 2.4, "rev-vdW-DF2": 2.14}, "binding against two clusters, of 3 and 2 atoms": {"r²SCAN+rVV10": 1.12, "PBEsol": 1.2, "rev-vdW-DF2": 0.91}}, "agreement_on_the_sign": {"heaped less flat, for the whole cluster (positive if flat is lower)": "all 3 methods agree", "binding per atom, against lone adatoms": "all 3 methods agree"}, "structures_in_r²SCAN+rVV10": {"surface_cell_ang": [[11.87, 0.0], [0.0, 11.87]], "flat": {"shape": "three-dimensional", "raised_atoms": 0, "distances_between_neighbours_ang": [2.6, 2.63, 2.68, 2.7, 2.72, 2.73, 2.73], "each_atom's_nearest_in_the_slab_ang": ["O 3.56", "Mg 3.21", "O 2.41", "O 2.34", "O 2.66, Mg 2.82"], "heights_over_the_clean_slab's_highest_atom_but_H_ang": [3.23, 2.85, 2.29, 2.24, 2.48], "largest_move_of_a_slab_atom_but_H_ang": 0.1, "bader_charge_e": -0.6, "atoms'_Hirshfeld_moments_muB": [0.2, 0.2, 0.2, 0.2, 0.0], "moment_of_the_cell_muB": 1.0, "highest_filled_and_lowest_empty_level_on_the_mesh_from_the_vacuum_eV": [-5.16, -4.63], "binding_within_the_cluster_lifted_off_and_frozen_eV": 9.13, "binding_of_that_frozen_cluster_to_the_slab_eV": 2.69, "distance_to_its_periodic_image_ang": 7.5, "atoms_from_its_middle_ang": ["Au 0.42 -0.75 0.61", "Au 0.43 1.95 0.23", "Au -1.78 0.55 -0.33", "Au 2.56 0.41 -0.38", "Au -1.63 -2.16 -0.14"], "nearest_slab_atoms_ang": ["O 3.44 0.49 -2.54", "O -2.57 0.49 -2.60", "O -2.56 -2.50 -2.61", "Mg 1.88 -1.04 -2.65", "Mg -1.01 -1.01 -2.64", "Mg -1.02 2.00 -2.63", "Mg 1.88 2.00 -2.63", "Mg -1.04 -3.98 -2.64", "O 0.43 0.48 -2.72", "O 0.43 3.48 -2.64", "O 0.44 -2.51 -2.68"]}, "heaped": {"shape": "planar", "raised_atoms": 2, "distances_between_neighbours_ang": [2.61, 2.61, 2.66, 2.66, 2.67, 2.74, 2.75], "each_atom's_nearest_in_the_slab_ang": ["O 4.70", "O 4.71", "O 2.21", "O 2.35", "O 2.35"], "heights_over_the_clean_slab's_highest_atom_but_H_ang": [4.5, 4.5, 2.2, 2.3, 2.3], "largest_move_of_a_slab_atom_but_H_ang": 0.07, "bader_charge_e": -0.61, "atoms'_Hirshfeld_moments_muB": [-0.2, -0.2, 0.0, -0.2, -0.2], "moment_of_the_cell_muB": -1.0, "highest_filled_and_lowest_empty_level_on_the_mesh_from_the_vacuum_eV": [-4.51, -3.97], "binding_within_the_cluster_lifted_off_and_frozen_eV": 9.26, "binding_of_that_frozen_cluster_to_the_slab_eV": 2.77, "distance_to_its_periodic_image_ang": 6.4, "atoms_from_its_middle_ang": ["Au 1.34 0.00 1.34", "Au -1.34 0.00 1.34", "Au 0.00 0.00 -0.96", "Au -2.74 0.00 -0.86", "Au 2.74 0.00 -0.86"], "nearest_slab_atoms_ang": ["O 0.00 0.00 -3.17", "O 2.99 0.00 -3.20", "O -2.99 0.00 -3.20", "Mg 1.51 -1.54 -3.18", "Mg 1.51 1.54 -3.18", "Mg -1.51 1.54 -3.18", "Mg -1.51 -1.54 -3.18", "Mg -4.47 1.50 -3.19", "Mg 4.48 -1.50 -3.19", "Mg -4.47 -1.50 -3.19", "Mg 4.48 1.50 -3.19"]}}, "lone_adatom": {"binding_against_the_free_atom_eV": {"r²SCAN+rVV10": 1.34, "PBEsol": 1.18, "rev-vdW-DF2": 1.08}, "in_r²SCAN+rVV10": {"each_atom's_nearest_in_the_slab_ang": ["O 2.20"], "heights_over_the_clean_slab's_highest_atom_but_H_ang": [2.18], "largest_move_of_a_slab_atom_but_H_ang": 0.05, "bader_charge_e": -0.31, "atoms'_Hirshfeld_moments_muB": [0.7], "moment_of_the_cell_muB": 1.0, "highest_filled_and_lowest_empty_level_on_the_mesh_from_the_vacuum_eV": [-5.02, -3.44]}}, "free_atom's_unpaired_electrons": {"r²SCAN+rVV10": 1.0, "PBEsol": 1.0, "rev-vdW-DF2": 1.0, "HSE06+D3(BJ)": 1.0}, "bulk_metal_cohesive_energy_eV": {"r²SCAN+rVV10": 3.82, "PBEsol": 3.73, "rev-vdW-DF2": 3.37}, "clean_slab_in_r²SCAN+rVV10": {"band_edges_from_the_vacuum_on_a_2x2_mesh_through_Gamma_eV": [-5.46, -1.36]}, "other_runs": "Those of the lone adatom, the clean slab and the other references are in this pair's record of two atoms, and each smaller cluster's in its own.", "notes_on_the_results": {"doubts": ["The program questioned the state or energy of the flat cluster in PBEsol (unconfirmed_state), the flat cluster in rev-vdW-DF2 (unconfirmed_state), the heaped cluster in r²SCAN+rVV10 (unconfirmed_state), the heaped cluster in PBEsol (unconfirmed_state) and the heaped cluster in rev-vdW-DF2 (unconfirmed_state)."]}, "run_times": ["relaxations with a learned potential, and not DFT, 5 runs (101 atoms): 1 to 30 s each on one shared H100.", "search for a cluster's structures on the learned potential PET-MAD-S v1.6.0 (101 atoms): 387 s on 8 vCPUs (AMD EPYC).", "search for a cluster's structures on the learned potential PET-OMat-S v1.0.0 (101 atoms): 303 s on 8 vCPUs (AMD EPYC).", "r²SCAN+rVV10 points of a first look at a cluster, in the DFT code, 7 runs (101 atoms): 111 to 339 s each on 8 vCPUs (AMD EPYC, AMD EPYC 9755, Intel Xeon).", "r²SCAN+rVV10 points of a first look at a cluster (first steps chosen on PET-MAD-S v1.6.0, corrected to them), in the DFT code, 8 runs (101 atoms): 110 to 289 s each on 8 vCPUs (AMD EPYC, AMD EPYC 9755, Intel Xeon).", "r²SCAN+rVV10 points of a first look at a cluster (first steps chosen on PET-OMat-S v1.0.0, corrected to them), in the DFT code, 4 runs (101 atoms): 109 to 181 s each on 8 vCPUs (AMD EPYC, Intel Xeon).", "r²SCAN+rVV10 points that relax a cluster (first steps chosen on PET-OMat-S v1.0.0, corrected to them), in the DFT code, 2 runs (101 atoms): 157 to 189 s each on 8 vCPUs (Intel Xeon).", "r²SCAN+rVV10 points that relax a cluster (first steps chosen on PET-MAD-S v1.6.0, corrected to them), in the DFT code, 2 runs (101 atoms): 496 to 1,185 s each on 8 vCPUs (AMD EPYC, Intel Xeon).", "r²SCAN+rVV10 points that relax a cluster, in the DFT code, 3 runs (101 atoms): 83 to 219 s each on 8 vCPUs (AMD EPYC, AMD EPYC 9755, Intel Xeon).", "r²SCAN+rVV10 points that relax a cluster, with the search for lower states (first steps chosen on PET-OMat-S v1.0.0, corrected to them), in the DFT code, 2 runs (101 atoms): 722 to 1,497 s each on 16 vCPUs (AMD EPYC 9755, Intel Xeon).", "PBEsol points that relax a cluster, with the search for lower states (first steps chosen on PET-OMat-S v1.0.0, corrected to them), in the DFT code, 2 runs (101 atoms): 555 to 820 s each on 16 vCPUs (Intel Xeon).", "rev-vdW-DF2 points that relax a cluster, with the search for lower states (first steps chosen on PET-OMat-S v1.0.0, corrected to them), in the DFT code, 2 runs (101 atoms): 587 to 1,157 s each on 16 vCPUs (AMD EPYC, Intel Xeon).", "r²SCAN+rVV10 single points of a cluster lifted off its slab, with the search for lower states, in the DFT code, 2 runs (5 atoms): 306 to 308 s each on 8 vCPUs (Intel Xeon)."]}